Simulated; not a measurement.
{"title": "Ag dissolved in V₂AlC", "series": ["Ag in conducting carbides, between the sites", "Ag in conducting carbides, on a metal's site", "Ag in conducting carbides, on a non-metal's site", "Guests in V₂AlC, between the sites", "Guests in V₂AlC, on the Al site", "Guests in V₂AlC, on the C site", "Guests in V₂AlC, on the V site"], "method": "Plane-wave PAW DFT in our DFT code, in a neutral periodic cell of the ideal crystal, of fixed size, at 0 K, with no zero-point energy or spin–orbit coupling. The learned potential PET-OMat-S 1.0 proposed starting structures, and gives none of the values. r²SCAN relaxed them with quicker settings: a 2×2×2 k-mesh, a smearing of 0.2 eV, coarser grids, larger cores for a host's late metals, and plane waves that fade out around 390 eV. r²SCAN's energies are single points at those structures, on a 6×6×5 mesh (interpolated from a coarser one) with that cutoff at 450 eV and a search for lower electronic and magnetic states, and are extrapolated from a smearing of 0.1 eV to none. PBEsol, RPBE and optB86b-vdW gave single points on the coarse mesh, with spin only where r²SCAN has moments and with those structures stretched to each one's own lattice, and take r²SCAN's correction for the mesh.", "definitions": "A solution energy is that of putting one guest atom in the crystal, and is positive where that costs energy. The guest comes from face-centred cubic Ag. A removed host atom joins its own pure element (body-centred cubic V; face-centred cubic Al; diamond), so energies for different sites aren't for one equilibrium. A relaxation volume is by how much the defect would swell the crystal at a fixed shape (which the bulk modulus also assumes), from the cell's pressure. The strain energy is roughly what that swelling would take off the solution energy, and hasn't been taken off.", "known_errors": "These solution energies haven't been checked against measurements. In tests, a final mesh 1.6 times as dense moved 9 solution energies by 0.03 eV on average (0.9% of their size, and 0.06 eV at most). Cells of twice the size moved 15 solution energies by 0.05 eV on average (1.4% of their size, and 0.19 eV at most). VASP in our DFT code's place moved 9 solution energies by 0.01 eV on average (0.3% of their size, and 0.03 eV at most).", "host": {"name": "V₂AlC", "structure": "layered MAX phase", "space_group": "P6_3/mmc (194)", "r²SCAN lattice constants, Å": [2.886, 2.886, 13.119], "r²SCAN bulk modulus, GPa": 185, "supercell": "128 sites, at least 11.54 Å from their images", "formation energy, eV per atom": {"r²SCAN": -0.62, "PBEsol": -0.58, "RPBE": -0.56, "optB86b-vdW": -0.57}}, "sites": {"on the V site": {"solution energy, eV": {"against pure V": {"r²SCAN": 3.6, "PBEsol": 3.55, "RPBE": 3.48, "optB86b-vdW": 3.49}}, "agreement": "r²SCAN, PBEsol, RPBE and optB86b-vdW put it from 3.48 to 3.60 eV, a spread of 3% of r²SCAN's value.", "in r²SCAN": {"guest's nearest atoms' distances, Å": {"C": [2.35, 2.35, 2.35], "Al": [2.53, 2.53, 2.53], "V": [2.92, 2.92, 2.92, 2.92, 2.92, 2.92]}, "guest's moment, μB": 0.0, "relaxation volume, Å³": 6.9, "those distances in the perfect crystal, Å": {"C": [2.01, 2.01, 2.01]}, "guest's distance from the site, Å": 0.41, "largest move of a host atom, Å": 0.12, "strain energy of the fixed cell, eV": 0.02, "atoms around the guest (x y z from it, Å)": "C -1.51 0.87 -1.58; C 1.50 0.87 -1.59; C 0.00 -1.74 -1.58; Al 0.00 1.76 1.82; Al 1.52 -0.88 1.82; Al -1.52 -0.88 1.82; V 1.46 2.49 -0.45; V 2.88 0.02 -0.45; V -1.46 2.49 -0.44; V 1.42 -2.51 -0.44; V -2.89 0.02 -0.45; V -1.43 -2.51 -0.45; V 0.00 1.64 -2.65; V 1.42 -0.82 -2.65; V -1.42 -0.82 -2.65"}}, "on the Al site": {"solution energy, eV": {"against pure Al": {"r²SCAN": 1.41, "PBEsol": 1.16, "RPBE": 1.22, "optB86b-vdW": 1.22}}, "agreement": "r²SCAN, PBEsol, RPBE and optB86b-vdW put it from 1.16 to 1.41 eV, a spread of 18% of r²SCAN's value.", "in r²SCAN": {"guest's nearest atoms' distances, Å": {"V": [2.77, 2.77, 2.77, 2.77, 2.77, 2.77], "Al": [2.84, 2.84, 2.84, 2.84, 2.84, 2.84]}, "guest's moment, μB": 0.0, "relaxation volume, Å³": 3.9, "those distances in the perfect crystal, Å": {"V": [2.72, 2.72, 2.72, 2.72, 2.72, 2.72], "Al": [2.89, 2.89, 2.89, 2.89, 2.89, 2.89]}, "guest's distance from the site, Å": 0.0, "largest move of a host atom, Å": 0.05, "strain energy of the fixed cell, eV": 0.01, "atoms around the guest (x y z from it, Å)": "V 0.00 -1.68 -2.20; V 0.00 -1.68 2.20; V -1.46 0.84 -2.20; V -1.46 0.84 2.20; V 1.46 0.84 -2.20; V 1.46 0.84 2.20; Al -1.42 -2.46 0.00; Al -2.84 0.00 0.00; Al 1.42 -2.46 0.00; Al -1.42 2.46 0.00; Al 2.84 0.00 0.00; Al 1.42 2.46 0.00"}}, "on the C site": {"solution energy, eV": {"against pure C": {"r²SCAN": 8.16, "PBEsol": 7.94, "RPBE": 7.68, "optB86b-vdW": 7.81}}, "agreement": "r²SCAN, PBEsol, RPBE and optB86b-vdW put it from 7.68 to 8.16 eV, a spread of 6% of r²SCAN's value.", "in r²SCAN": {"guest's nearest atoms' distances, Å": {"V": [2.28, 2.28, 2.28, 2.78, 2.78, 2.78], "Al": [2.81, 2.81, 2.81]}, "guest's moment, μB": 0.0, "relaxation volume, Å³": 22.1, "those distances in the perfect crystal, Å": {"V": [2.01, 2.01, 2.01, 2.01, 2.01, 2.01]}, "guest's distance from the site, Å": 1.07, "largest move of a host atom, Å": 0.62, "strain energy of the fixed cell, eV": 0.19, "atoms around the guest (x y z from it, Å)": "V -1.97 1.13 -0.20; V 0.00 -2.27 -0.20; V 1.97 1.14 -0.20; V -1.46 -0.84 2.21; V 0.00 1.68 2.22; V 1.45 -0.84 2.22; Al -0.01 1.70 -2.23; Al 1.47 -0.86 -2.23; Al -1.48 -0.85 -2.23; C 1.44 2.53 1.11; C 2.91 -0.01 1.11; C -1.45 2.53 1.11; C 1.46 -2.52 1.11; C -1.47 -2.52 1.11; C -2.92 -0.01 1.11; V 0.00 3.32 -0.01; V 2.87 -1.66 -0.01; V -2.88 -1.66 -0.02"}}, "added, as an interstitial": {"solution energy, eV": {"r²SCAN": 3.97, "PBEsol": 3.73, "RPBE": 3.76, "optB86b-vdW": 3.69}, "agreement": "r²SCAN, PBEsol, RPBE and optB86b-vdW put it from 3.69 to 3.97 eV, a spread of 7% of r²SCAN's value.", "in r²SCAN": {"form": "The guest lies off the sites, 1.66 Å from the nearest.", "guest's nearest atoms' distances, Å": {"Al": [2.23, 2.23, 2.23], "V": [2.74, 2.74, 2.74, 2.74, 2.74, 2.74]}, "guest's moment, μB": 0.0, "relaxation volume, Å³": 19.5, "atoms around the guest (x y z from it, Å)": "Al 0.01 -2.23 0.00; Al -1.92 1.12 0.00; Al 1.93 1.11 0.00; V -1.45 -0.84 -2.16; V -1.45 -0.84 2.16; V 1.45 -0.84 2.16; V 0.00 1.68 2.16; V 1.45 -0.84 -2.16; V 0.00 1.68 -2.16; C 0.00 0.00 3.28; C 0.00 0.00 -3.28; Al -2.90 -1.67 0.00; Al 2.91 -1.67 0.00; Al 0.00 3.36 0.00", "strain energy of the fixed cell, eV": 0.14}}}, "run_times": ["r²SCAN relaxation of the perfect supercell, in our DFT code (128 atoms): 65 s on 16 vCPUs (AMD EPYC).", "r²SCAN single points at the full cutoff, on the fine mesh with a search for lower electronic states, and on the coarse mesh, in our DFT code, 6 runs (128 to 129 atoms): 1,076 to 4,353 s each on 16 vCPUs (AMD EPYC, Intel Xeon).", "single points in PBEsol, RPBE, optB86b-vdW, in our DFT code, 5 runs (128 to 129 atoms): 137 to 946 s each on 8 vCPUs (AMD EPYC, AMD EPYC 9755, Intel Xeon).", "relaxations of a reference crystal or molecule in each functional, in our DFT code, 10 runs (1 to 8 atoms): 5 to 43 s each on 8 vCPUs (AMD EPYC, Intel Xeon).", "a search for single sites' forms with the learned potential PET-OMat-S 1.0, which only proposes structures, 3 runs (128 atoms): 87 to 142 s each on 4 vCPUs (AMD EPYC).", "r²SCAN relaxations of one site, in our DFT code, 3 runs (128 atoms): 67 to 590 s each on 8 vCPUs (AMD EPYC, Intel Xeon).", "r²SCAN single points at the full cutoff, on the fine mesh with a search for lower electronic states, and on the coarse mesh, in our DFT code, 2 runs (128 to 129 atoms): 1,445 to 1,685 s each on 32 vCPUs (Intel Xeon).", "a search for forms and paths with the learned potential PET-OMat-S 1.0, which only proposes structures (129 atoms): 2,175 s on 8 vCPUs (AMD EPYC).", "a stretch of the search for the lowest path, which is many r²SCAN relaxations and elastic bands, in our DFT code, 3 runs (129 atoms): 1,905 to 2,995 s each on 16 vCPUs (AMD EPYC).", "single points in HSE06, in our DFT code (129 atoms): 53 s on one H100."]}